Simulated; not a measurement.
{"property": "cleavage with guests", "host": "CoSi2", "host_structure": "fluorite-type", "plane": "(1 1 1)", "guest": "Ir on Co sites", "coverage": "2.05 per nm², which is 1 in 4 of the plane's own cells", "series": ["The cleavage of fluorite-type CoSi2 on (1 1 1), with guests on Co sites, 1 in 4 cells", "The cleavage of fluorite-type CoSi2 on (1 1 1), with Ir on Co sites"], "definition": "The guests lie in an ordered sheet at the cut. The work of separation is the energy to part the crystal at a cut, per unit area, and so is the sum of the two new faces' energies. The rigid one moves the two sides apart with no atom relaxed, and the traction is its slope with the opening. The relaxed work's change for each guest is the guest's energy on the new face less that in the crystal, which is the segregation energy in Rice and Wang's theory of embrittlement. A negative one weakens the crystal. The number of guests is fixed, as in a fast fracture, and every cell is neutral. The relaxed work takes them from their lowest form in the crystal to their lowest on a face, and the rigid one parts the crystal as it has relaxed around them. The rigid values are those of one cut. The cut one layer further along, or one that leaves the guests on the other half, can be weaker. Other defects of the same atoms in the crystal, such as an interstitial guest beside a vacancy, weren't searched, and may be lower. The z axis is the plane's normal, so a slab's upper face is (1 1 1).", "method": "r²SCAN in VASP 6.6.1 (a patched build), on 48 sites that are 12.3 Å thick, in a cell of 7.51 × 7.51 Å at 60°, with about 12.5 Å of vacuum once they're apart. The learned potential PET-MAD ranked the plane's cuts, of which r²SCAN's lowest was taken, and searched the clean faces for a reconstruction in this cell. It then relaxed the guest from the faces' outermost Co sites, and from each sort of Co site in the crystal, in 22 relaxations. r²SCAN relaxed the lowest forms, and every value and structure here is DFT's. In the crystal the plane's lattice and the cell's lean were held, and its height relaxed on the coarser mesh, so the traction at no opening isn't quite zero. Moments were tried with the guest in the crystal and on a face. In the guest's relaxations, the host's own atoms were given moments only on a face whose clean form has some. Proposed forms in which a layer peels off were left out, since in a metastable crystal they begin another phase. So were clean faces on which the search's heat or hard shakes had put an atom on another element's site, or sunk one metal below another, which takes diffusion. The slab's middle, with 16 of its atoms, was held as in the crystal. The rest was relaxed on 12 k-points, and the energy is on 36 k-points, with Methfessel–Paxton smearing of 0.2 eV and, where its faces differ, a dipole correction. A relaxation had that only if the slab has a gap and its two vacuum levels differ by over 1 eV. The closed cell has the same points in the plane, and its cut was opened by lengthening its third vector, with fewer points along that as it opens, which can move the curve's tail by up to 3% of the work. All values are from plane waves to 600 eV and the PAW datasets Co_sv_GW, Si and Ir_sv_GW. Stresses were corrected for the basis's Pulay stress. Moments, parallel on each face, were tried on any d elements among the atoms that lose bonds. A magnetic state is given if it's over 4 meV lower, so where moments are just setting in, a traction can be too high by a few per cent of the peak. PBEsol, RPBE and r²SCAN+rVV10 repeated the key energies, and the traction at r²SCAN's peak, as single points on its structures, strained to their own lattices, but for r²SCAN+rVV10, which is on r²SCAN's. The other functionals had the starting moments of r²SCAN's magnetic states, and tried no others. Bader's charges are from critic2. Neighbours are listed out to 2.81 Å, or to 1.22 times the nearest one's distance if that is more, and gaps are those on the k-mesh. There is no spin–orbit coupling, zero-point motion or temperature.", "known_errors": "Values of this sort haven't been checked against measurements. In a few tests, a finer k-mesh, a thicker slab or single points in a second code, our DFT code, moved a guest's change in the relaxed work by about 0.01 eV, or under 1% of its cell's work. A harder search of 9 random cases moved none by over 0.01 eV. Those forms are included, but a face, or a guest on a site, may have a lower one too. The changes in the rigid work and the traction depend far more on the guest's form, and on how it lies to the cut: with N in AlN, two equally low forms give the first as 0.0 and −1.0 eV. ", "change_in_the_relaxed_work_eV_per_guest": {"r2SCAN": -0.46, "PBEsol": -0.43, "RPBE": -0.38, "r2SCAN+rVV10": -0.44}, "agreement_on_that_change": "The methods agree on the sign. They span 0.08 eV, or 19% of their mean size.", "change_in_the_relaxed_work_percent": {"r2SCAN": -4.5, "PBEsol": -4.1, "RPBE": -4.6, "r2SCAN+rVV10": -3.8}, "change_in_the_rigid_work_eV_per_guest": {"r2SCAN": -0.48, "PBEsol": -0.45, "RPBE": -0.4, "r2SCAN+rVV10": -0.46}, "change_in_the_peak_traction_percent": {"r2SCAN": -4.6, "PBEsol": -5.1, "RPBE": -4.2, "r2SCAN+rVV10": -4.8}, "agreement_on_the_traction's_change": "The methods agree on the sign. They span 0.9 percentage points, or 19% of their mean size.", "relaxed_work_of_separation_J_per_m2": {"with_guests": {"r2SCAN": 3.21, "PBEsol": 3.28, "RPBE": 2.51, "r2SCAN+rVV10": 3.7}, "clean": {"r2SCAN": 3.36, "PBEsol": 3.42, "RPBE": 2.63, "r2SCAN+rVV10": 3.84}}, "peak_traction_GPa": {"with_guests": {"r2SCAN": 29.3, "PBEsol": 27.7, "RPBE": 24.1, "r2SCAN+rVV10": 30.3}, "clean": {"r2SCAN": 30.7, "PBEsol": 29.2, "RPBE": 25.2, "r2SCAN+rVV10": 31.8}}, "cut": {"bonds_broken_in_the_cell": "8 Co–Si of 2.30 Å, 12 Si–Si of 2.66 Å", "outermost_atoms": "4 Si on both faces", "gap_between_its_atomic_planes_ang": 1.53}, "perfect_crystal_r2SCAN": {"space_group": "Fm-3m (225)", "conventional_cell_to_which_the_indices_refer": {"a_ang": 5.313}, "atoms": [{"element": "Si", "neighbours_ang": "4 Co at 2.300, 6 Si at 2.656", "bader_charge_e": 0.61}, {"element": "Co", "neighbours_ang": "8 Si at 2.300", "bader_charge_e": -1.22}]}, "guest_in_the_crystal_r2SCAN": {"distance_from_the_cut's_middle_ang": 1.58, "neighbours_ang": "6 Si at 2.417, 2 Si at 2.437", "bader_charge_e": -2.59, "expansion_along_the_normal_ang": 0.07, "starts_on_the_coarser_mesh": [{"start": "one of the search's", "ended": "as the one given"}], "structure": {"cell_ang": [[7.513, 0.0, 0.0], [3.757, 6.507, 0.0], [-3.757, -2.169, 12.339]], "atoms_ang": ["Si 0.000 0.000 0.895", "Co 1.888 1.090 1.569", "Si -1.884 -1.088 2.324", "Si 1.878 1.084 3.870", "Co 3.757 2.169 4.627", "Si 0.000 0.000 5.397", "Si 3.757 2.169 6.922", "Co 5.625 3.248 7.686", "Si 1.872 1.081 8.467", "Si 5.546 3.202 9.971", "Si 3.757 2.169 11.583", "Si 1.872 3.257 0.787", "Co 3.757 4.326 1.569", "Si 0.000 2.175 2.324", "Si 3.757 4.338 3.870", "Co 5.635 5.422 4.627", "Si 1.878 3.253 5.384", "Si 5.629 5.426 6.930", "Co 7.513 6.518 7.686", "Si 3.757 4.345 8.467", "Si 7.513 6.609 9.971", "Co 9.392 7.591 10.797", "Si 5.546 5.474 11.622", "Si 3.757 -0.007 0.787", "Co 5.625 1.090 1.569", "Si 1.884 -1.088 2.324", "Si 5.635 1.084 3.870", "Co 7.513 2.169 4.627", "Si 3.757 0.000 5.384", "Si 7.513 2.162 6.930", "Co 9.402 3.248 7.686", "Si 5.641 1.081 8.467", "Si 9.481 3.202 9.971", "Co 11.270 4.338 10.797", "Si 7.513 2.066 11.622", "Si 5.641 3.257 0.787", "Co 7.513 4.338 1.542", "Si 3.757 2.169 2.333", "Si 7.513 4.338 3.858", "Co 9.392 5.422 4.627", "Si 5.635 3.253 5.384", "Si 9.397 5.426 6.930", "Co 11.270 6.507 7.712", "Si 7.513 4.338 8.360", "Si 11.270 6.507 10.011", "Co 13.148 7.591 10.797", "Si 9.481 5.474 11.622", "Ir 7.513 4.338 10.797"]}}, "guest_on_a_face_r2SCAN": {"face": "upper", "height_over_the_host's_outermost_atom_ang": -0.61, "neighbours_ang": "3 Si at 2.386, 3 Si at 2.429, 1 Si at 2.454", "bader_charge_e": -2.23, "work_function_eV": {"upper_face": 5.14, "lower_face": 5.18}, "starts_on_the_coarser_mesh": [{"start": "one of the search's", "ended": "as the one given"}], "structure": {"cell_ang": [[7.513, 0.0, 0.0], [3.757, 6.507, 0.0], [0.0, 0.0, 23.2]], "atoms_ang": ["Si 0.000 -0.001 6.388", "Co 1.879 1.084 7.034", "Si -1.878 -1.085 7.785", "Si 1.879 1.084 9.331", "Co 3.757 2.168 10.084", "Si 0.000 -0.001 10.851", "Si 3.757 2.168 12.385", "Co 5.636 3.252 13.151", "Si 1.877 1.082 13.916", "Si 5.569 3.214 15.431", "Si 3.757 2.168 16.893", "Si 1.876 3.254 6.396", "Co 3.757 4.336 7.034", "Si 0.000 2.168 7.785", "Si 3.757 4.336 9.331", "Co 5.636 5.421 10.084", "Si 1.879 3.252 10.851", "Si 5.636 5.421 12.385", "Co 7.514 6.506 13.151", "Si 3.757 4.339 13.916", "Si 7.514 6.583 15.431", "Co 9.390 7.591 16.228", "Si 5.517 5.490 16.971", "Si 3.757 -0.004 6.396", "Co 5.635 1.084 7.034", "Si 1.879 -1.085 7.785", "Si 5.635 1.084 9.331", "Co 7.514 2.168 10.084", "Si 3.757 -0.001 10.851", "Si 7.514 2.168 12.385", "Co 9.392 3.252 13.151", "Si 5.638 1.082 13.916", "Si 9.459 3.214 15.431", "Co 11.271 4.334 16.228", "Si 7.514 2.032 16.971", "Si 5.638 3.254 6.396", "Co 7.514 4.337 7.039", "Si 3.757 2.168 7.785", "Si 7.514 4.337 9.334", "Co 9.392 5.421 10.084", "Si 5.636 3.252 10.851", "Si 9.392 5.421 12.385", "Co 11.271 6.506 13.151", "Si 7.514 4.337 13.902", "Si 11.271 6.506 15.440", "Co 13.151 7.591 16.228", "Si 9.510 5.490 16.971", "Ir 7.514 4.337 16.357"]}}, "clean_slab_r2SCAN": {"work_function_eV": 5.18, "largest_move_from_the_crystal's_sites_ang": 0.13}, "rigid_opening_with_guests_r2SCAN": {"columns": ["opening_ang", "energy_J_per_m2", "traction_GPa"], "rows": ["0 | 0.0 | 0.09", "0.25 | 0.401 | 26.4", "0.41 | 0.852 | 29.3", "0.45 | 0.968 | 29.2", "0.65 | 1.527 | 26.5", "0.9 | 2.113 | 20.7", "1.4 | 2.831 | 8.45", "2.2 | 3.155 | 1.99", "apart | 3.326 | –"]}, "rigid_opening_clean_r2SCAN": {"columns": ["opening_ang", "energy_J_per_m2", "traction_GPa"], "rows": ["0 | 0.0 | 0.26", "0.25 | 0.413 | 27.4", "0.45 | 1.008 | 30.7", "0.65 | 1.592 | 27.8", "0.9 | 2.206 | 21.7", "1.4 | 2.965 | 8.74", "2.2 | 3.303 | 2.13", "apart | 3.483 | –"]}, "run_times": ["r²SCAN relaxation of the crystal, in VASP (3 atoms): 308 s on 16 vCPUs (AMD EPYC).", "a search of cuts and their faces on the learned potential PET-MAD (12 atoms): 137 s on 16 vCPUs (AMD EPYC).", "r²SCAN relaxation of a slab, in VASP (12 atoms): 351 s on 16 vCPUs (AMD EPYC).", "r²SCAN trial of moments, in VASP (12 atoms): 298 s on 16 vCPUs (AMD EPYC).", "r²SCAN relaxation of a slab, from a shake, in VASP (12 atoms): 1,042 s on 16 vCPUs (AMD EPYC).", "a search of faces in a wider cell on the learned potential PET-MAD (48 atoms): 254 s on 16 vCPUs (Intel Xeon).", "r²SCAN relaxation of a slab, in VASP, 2 runs (48 atoms): 538 to 3,072 s each on 32 vCPUs (AMD EPYC, Intel Xeon).", "r²SCAN trial of moments, in VASP, 3 runs (48 atoms): 1,254 to 1,519 s each on 32 vCPUs (AMD EPYC).", "r²SCAN relaxation of a slab, from a shake, in VASP (48 atoms): 2,928 s on 32 vCPUs (AMD EPYC).", "a search of a guest's sites on the learned potential PET-MAD (48 atoms): 110 s on 16 vCPUs (AMD EPYC).", "r²SCAN single point of the closed cell, in VASP, 3 runs (48 atoms): 535 to 1,227 s each on 32 vCPUs (AMD EPYC, Intel Xeon).", "r²SCAN single point of a slab, in VASP, 4 runs (48 atoms): 1,134 to 3,969 s each on 32 vCPUs (AMD EPYC, Intel Xeon).", "r²SCAN single point of a partly opened cut, in VASP, 13 runs (48 atoms): 600 to 1,387 s each on 32 vCPUs (AMD EPYC, Intel Xeon).", "PBEsol relaxation of the crystal, in VASP (3 atoms): 21 s on 16 vCPUs (AMD EPYC).", "PBEsol single point of the closed cell, in VASP, 2 runs (48 atoms): 426 to 660 s each on 32 vCPUs (AMD EPYC).", "PBEsol single point of a slab, in VASP, 4 runs (48 atoms): 687 to 920 s each on 32 vCPUs (AMD EPYC, Intel Xeon).", "PBEsol single point of a partly opened cut, in VASP, 2 runs (48 atoms): 433 to 843 s each on 32 vCPUs (AMD EPYC).", "RPBE relaxation of the crystal, in VASP (3 atoms): 29 s on 16 vCPUs (AMD EPYC).", "RPBE single point of the closed cell, in VASP, 2 runs (48 atoms): 663 to 679 s each on 32 vCPUs (AMD EPYC).", "RPBE single point of a slab, in VASP, 4 runs (48 atoms): 578 to 936 s each on 32 vCPUs (AMD EPYC).", "RPBE single point of a partly opened cut, in VASP, 2 runs (48 atoms): 501 to 946 s each on 32 vCPUs (AMD EPYC).", "r²SCAN+rVV10 single point of the closed cell, in VASP, 2 runs (48 atoms): 647 to 1,139 s each on 32 vCPUs (AMD EPYC).", "r²SCAN+rVV10 single point of a slab, in VASP, 4 runs (48 atoms): 1,374 to 1,608 s each on 32 vCPUs (AMD EPYC, Intel Xeon).", "r²SCAN+rVV10 single point of a partly opened cut, in VASP, 2 runs (48 atoms): 941 to 1,111 s each on 32 vCPUs (AMD EPYC).", "r²SCAN relaxation of the crystal with its guest, in VASP (48 atoms): 1,107 s on 32 vCPUs (AMD EPYC)."]}